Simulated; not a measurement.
{"formula": "SrPd3Sn", "space_group": "Imma", "property": "plasma frequency and Fermi velocity", "method": {"name": "r²SCAN", "program": "The DFT code and BoltzTraP2 26.3.1", "known_error": "In our tests on 28 metals, its plasma frequencies missed the measured ones by 13% in the median and were mostly too high, most of all in the magnets Fe and FeSn, at 1.7 and 2.6 times the measured."}, "notes": ["BoltzTraP2 interpolated the bands from 1106 irreducible k-points. The sums over the Fermi surface are at 300 K, without spin–orbit coupling. The plasma frequency is Drude's, unscreened. All electrons are taken to have one mean free path λ, which isn't calculated. Correlations that make electrons heavier are left out."], "structure": {"cell": {"a": 5.605, "b": 9.154, "c": 8.874}, "sites": [["Sr", "4e", 0, 0.25, 0.4613], ["Pd", "4e", 0, 0.25, 0.8474], ["Pd", "8g", 0.25, 0.5125, 0.25], ["Sn", "4a", 0, 0, 0]], "relaxed_in": "r²SCAN", "starting_structure": "a guess, made by putting other elements into a known structure and scaling its cell"}, "values": {"plasma_frequency_eV": 3.69, "rms_fermi_velocity_1e5_m_per_s": 5.22, "resistivity_times_mean_free_path_1e-16_ohm_m2": 20.4, "lowest_plasma_frequency_eV": 3.55, "highest_plasma_frequency_eV": 3.83, "resistivity_times_mean_free_path_along_best_axis_1e-16_ohm_m2": 17.6, "resistivity_times_mean_free_path_along_worst_axis_1e-16_ohm_m2": 22.5}, "ground_state": {"method": "r²SCAN", "program": "dft", "energy_above_hull_meV_per_atom": 72, "magnetic_order": "none"}, "notes_on_the_results": {"notes": ["The plasma frequency is 3.83 eV along c, 3.69 along a and 3.55 along b, with a root mean square of 3.69. On their own k-mesh, these sums have 0.44 states per eV and atom at the Fermi level.", "The resistivity times λ is 17.6 × 10⁻¹⁶ Ω m² along c, 21.8 along a and 22.5 along b, with a harmonic mean of 20.4."]}, "run_times": {"this_property": ["r²SCAN single point with band energies (10 atoms, 180 k-points, bands at 59 k-points): 23 s on 4 vCPUs (AMD EPYC).", "r²SCAN single point with band energies, 6 runs (10 atoms, 180 k-points): from 18 s (bands at 163 k-points) to 38 s (bands at 1,106 k-points) on 16 vCPUs (AMD EPYC), summing to 2.5 min.", "BoltzTraP2, band interpolation and Boltzmann transport, 4 runs (10 atoms): from 4 s (4 bands, 59 irreducible k-points) to 9 s (5 bands, 1,106 irreducible k-points) on 4 vCPUs (AMD EPYC), summing to 23 s.", "Together these used 43 vCPU-minutes."]}}